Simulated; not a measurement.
{"material": "P6₃/mmc MoS₂(0001) on Cmce BaSiN₂(010)", "family": "junctions of semiconductors and insulators", "design": {"substrate": "BaSiN2", "film": "MoS2", "fit": 1}, "method": "One abrupt interface between two stoichiometric slabs in vacuum, at 0 K, with the film strained to the substrate. Indices are on the axes of each space group's standard setting. Each crystal was relaxed beforehand in r²SCAN+rVV10 in VASP. The learned potential PET-MAD ranked its faces and endings, and with D3 chose the arrangement, and but for magnetic metals and some other magnets set the film's thinning and inner displacements and each slab's far face, which DFT holds as they are. r²SCAN+rVV10 in our DFT code (PAW, 480 eV, dipole correction) relaxed up to 6 Å on each side of the interface, and the same atoms of each slab alone, for up to three pairs of endings. The values are those of the pair with the highest work of separation less the cost of its two cuts, which is the potential's less what the bare slabs gain in DFT. Band edges are those of the unstrained bulk crystals in HSE06, plus any spin–orbit shift from r²SCAN in VASP, lined up by the atoms' potentials in each slab's middle, and followed to the interface along any field there.", "check_against_measurements": {"summary": "The valence offsets were compared with published measurements on 103 pairs, whatever face was measured, and the conduction offsets on 40, many of them derived from measured gaps. They were 0.91 and 0.93 eV off (root mean square). Half of the valence offsets were within 0.38 eV, but 19 missed by over 1 eV, and the worst by 3.9 eV. Sorted afterwards, those with a face that is said to be made neutral by a partly filled plane, or with a warning of a field, did no better than predicting no change, and those with a gap of over 6 eV were about 1.2 eV off. The work and the dipole are unchecked. About a fifth of the library was added after this comparison: most of its magnets, ordered alloys and semimetals, every crystal of over 24 atoms, and those with Pr, Nd or a noble gas.", "properties": {"valence offset": {"bar": "missed, with a mean error in a change of 0.92 eV, against a bar of 0.35 and 1.76 for predicting no change", "least_change_taken_as_resolved": "0.95 eV"}, "conduction offset": {"bar": "missed, with a mean error in a change of 0.70 eV, against a bar of 0.35 and 1.42 for predicting no change", "least_change_taken_as_resolved": "0.95 eV"}}}, "known_limit": "Our DFT code often warns that a k-mesh, which is shifted off Γ, lacks the crystal's symmetry. For 107 bulk crystals with that warning, the HSE06 gaps were within 0.1 eV of VASP's. Its effect on the slabs is untested.", "warnings": ["Nothing tests how far the two crystals would react in time, or whether this interface could be grown. Other faces, endings or oxygen contents can give very different values."], "caution": "Some of these results are doubtful; see the notes after them.", "substrate": {"formula": "BaSiN2", "space_group": "Cmce", "lattice_lengths_A": [5.599, 11.371, 7.574], "face": "(010)", "cells_in_the_ending": 1, "outer_planes_before_relaxing": "Ba₂, N₄ at 0.7 Å, Si₂ at 1.3 Å, Si₂ at 2.4 Å", "on_the_relaxed_bare_face": "each element's outermost atom lies at a depth of 0.0 Å for Ba, 0.6 Å for N and 1.2 Å for Si", "hse06_gap_eV": 4.14, "r2scan_rvv10_gap_without_spin_orbit_coupling_eV": 3.4, "spin_orbit_coupling_included": true, "bare_ionisation_energy_eV": 2.33, "bare_electron_affinity_eV": -1.8}, "film": {"formula": "MoS2", "space_group": "P6_3/mmc", "lattice_lengths_A": [3.175, 3.175, 12.402], "face": "(0001)", "cells_in_the_ending": 1, "outer_planes_before_relaxing": "S, Mo at 1.6 Å", "on_the_relaxed_bare_face": "each element's outermost atom lies at a depth of 0.0 Å for S and 1.6 Å for Mo", "note": "The lattice lengths are the unstrained crystal's, and the bare levels the strained film's.", "hse06_gap_eV": 1.45, "r2scan_rvv10_gap_without_spin_orbit_coupling_eV": 1.01, "spin_orbit_coupling_included": true, "bare_ionisation_energy_eV": 5.65, "bare_electron_affinity_eV": 4.2}, "fit": "10 cells of MoS₂(0001) on 2 of BaSiN₂(010), with [1-100] along [100], in 84.8 Å² and 248 atoms; the film is strained by +1.8% and −4.6% in the plane and +1.5% along its normal", "values": {"valence_offset_eV": -0.59, "conduction_offset_eV": -3.28, "work_of_separation_J_per_m2": 0.56, "shortest_distance_across_A": 3.35, "interface_dipole_eV": 2.73, "alignment": "staggered (type II), with the lower conduction edge in MoS₂ and the higher valence edge in BaSiN₂"}, "standard_errors": {}, "definitions": {"valence_offset_eV": "The film's valence edge less the substrate's.", "conduction_offset_eV": "The film's conduction edge less the substrate's.", "work_of_separation_J_per_m2": "The energy to part the interface into two relaxed slabs, with the film still strained.", "shortest_distance_across_A": "The shortest distance between an atom of the substrate and one of the film.", "interface_dipole_eV": "How far joining raises the film's levels against the substrate's, from where a common vacuum level puts them."}, "search": ["the learned potential PET-MAD, with D3's dispersion, relaxed 32 placings, and has a work of separation of 0.79 J/m² for this one", "BaSiN₂ ends, before relaxing and in one cell of its face, in Ba₂, N₄ at 0.7 Å, Si₂ at 1.3 Å, Si₂ at 2.4 Å", "MoS₂ ends, before relaxing and in one cell of its face, in S, Mo at 1.6 Å"], "other_endings": [], "bonding": "shortest distance across 3.35 Å (S–Ba, the film's atom first); contacts within 1.17 times their covalent radii and 0.7 Å of both atoms' shortest: S–Ba 14.1 per nm² at 3.35–3.67 Å", "structure": {"cell_A": [[5.599, 0.0, 0.0], [0.0, 15.148, 0.0], [0.0, 0.0, 60.48]], "symbols": "Ba Ba N N N N Si Si Si Si N N N N Ba Ba Ba Ba N N N N Si Si Si Si N N N N Ba Ba Ba Ba N N N N Si Si Si Si N N N N Ba Ba Ba Ba N N N N Si Si Si Si N N N N Ba Ba Ba Ba N N N N Si Si Si Si N N N N Ba Ba Ba Ba N N N N Si Si Si Si N N N N Ba Ba Ba Ba N N N N Si Si Si Si N N N N Ba Ba Ba Ba N N N N Si Si Si Si N N N N Ba Ba S Mo S S Mo S S Mo S S Mo S S Mo S S Mo S S Mo S S Mo S S Mo S S Mo S S Mo S S Mo S S Mo S S Mo S S Mo S S Mo S S Mo S S Mo S S Mo S S Mo S S Mo S S Mo S S Mo S S Mo S S Mo S S Mo S S Mo S S Mo S S Mo S S Mo S S Mo S S Mo S S Mo S S Mo S S Mo S S Mo S S Mo S S Mo S S Mo S S Mo S", "substrate_atoms": 128, "positions_from_the_learned_potential_A": [[2.8, 0.37, 7.4], [0.0, 3.43, 7.39], [2.8, 3.13, 8.11], [5.6, 0.67, 8.11], [1.4, 5.69, 8.2], [4.2, 5.69, 8.19], [2.8, 4.82, 8.67], [0.0, 6.56, 8.67], [2.8, 2.72, 9.84], [0.0, 1.09, 9.83], [4.2, 1.9, 10.4], [1.4, 1.9, 10.4], [2.8, 4.39, 10.41], [0.0, 6.99, 10.4], [2.8, 7.06, 11.13], [0.0, 4.32, 11.13], [0.0, 0.49, 13.08], [2.8, 3.3, 13.08], [0.0, 3.18, 13.79], [2.8, 0.61, 13.79], [4.2, 5.68, 13.84], [1.4, 5.68, 13.84], [0.0, 4.85, 14.39], [2.8, 6.51, 14.39], [5.6, 2.72, 15.51], [2.8, 1.06, 15.51], [1.4, 1.89, 16.05], [4.2, 1.89, 16.05], [0.0, 4.4, 16.1], [2.8, 6.96, 16.1], [5.6, 7.08, 16.82], [2.8, 4.28, 16.82], [2.8, 0.49, 18.76], [0.0, 3.3, 18.76], [2.8, 3.18, 19.48], [0.0, 0.61, 19.48], [1.4, 5.68, 19.53], [4.2, 5.68, 19.53], [2.8, 4.85, 20.07], [0.0, 6.51, 20.07], [2.8, 2.72, 21.19], [5.6, 1.06, 21.19], [4.2, 1.89, 21.74], [1.4, 1.89, 21.74], [2.8, 4.4, 21.79], [0.0, 6.96, 21.79], [2.8, 7.08, 22.5], [5.6, 4.28, 22.5], [0.0, 0.52, 24.5], [2.8, 3.25, 24.49], [5.6, 3.19, 25.14], [2.8, 0.58, 25.14], [4.2, 5.67, 25.12], [1.4, 5.67, 25.12], [0.0, 4.87, 25.72], [2.8, 6.47, 25.72], [5.59, 2.77, 26.89], [2.79, 1.0, 26.89], [1.39, 1.88, 27.33], [4.19, 1.89, 27.32], [0.0, 4.45, 27.44], [2.8, 6.89, 27.43], [0.03, 7.2, 28.31], [2.78, 4.14, 28.33], [2.8, 7.94, 7.4], [0.0, 11.01, 7.39], [2.8, 10.71, 8.11], [5.6, 8.24, 8.11], [1.4, 13.26, 8.2], [4.2, 13.26, 8.19], [2.8, 12.39, 8.67], [0.0, 14.13, 8.67], [2.8, 10.29, 9.84], [0.0, 8.66, 9.83], [4.2, 9.47, 10.4], [1.4, 9.48, 10.4], [2.8, 11.97, 10.41], [0.0, 14.56, 10.4], [2.8, 14.63, 11.13], [0.0, 11.89, 11.13], [0.0, 8.07, 13.08], [2.8, 10.87, 13.08], [0.0, 10.75, 13.79], [2.8, 8.19, 13.79], [4.2, 13.25, 13.84], [1.4, 13.25, 13.84], [0.0, 12.42, 14.39], [2.8, 14.09, 14.39], [5.6, 10.3, 15.51], [2.8, 8.64, 15.51], [1.4, 9.47, 16.05], [4.2, 9.47, 16.05], [0.0, 11.97, 16.1], [2.8, 14.54, 16.1], [5.6, 14.66, 16.82], [2.8, 11.85, 16.82], [2.8, 8.07, 18.76], [0.0, 10.87, 18.76], [2.8, 10.75, 19.48], [0.0, 8.19, 19.48], [1.4, 13.25, 19.53], [4.2, 13.25, 19.53], [2.8, 12.42, 20.07], [0.0, 14.09, 20.07], [2.8, 10.3, 21.19], [5.6, 8.64, 21.19], [4.2, 9.47, 21.74], [1.4, 9.47, 21.74], [2.8, 11.97, 21.79], [0.0, 14.54, 21.79], [2.8, 14.66, 22.5], [5.6, 11.85, 22.5], [0.0, 8.09, 24.5], [2.8, 10.82, 24.49], [0.01, 10.77, 25.14], [2.81, 8.15, 25.14], [4.2, 13.24, 25.13], [1.4, 13.25, 25.12], [0.0, 12.45, 25.73], [2.8, 14.04, 25.72], [0.01, 10.34, 26.89], [2.81, 8.58, 26.88], [1.42, 9.46, 27.32], [4.22, 9.45, 27.32], [0.0, 12.02, 27.44], [2.8, 14.47, 27.43], [5.57, 14.78, 28.33], [2.83, 11.71, 28.31], [0.49, 1.16, 53.09], [1.44, 14.79, 51.52], [0.49, 1.16, 49.95], [1.43, 14.8, 46.89], [0.48, 1.16, 45.32], [1.43, 14.8, 43.75], [0.49, 1.17, 40.6], [1.44, 14.8, 39.03], [0.49, 1.17, 37.46], [1.42, 14.81, 34.45], [0.47, 1.17, 32.88], [1.44, 14.8, 31.33], [0.49, 4.19, 53.09], [1.44, 2.67, 51.52], [0.49, 4.19, 49.95], [1.43, 2.68, 46.89], [0.48, 4.19, 45.32], [1.43, 2.68, 43.75], [0.49, 4.2, 40.6], [1.44, 2.68, 39.03], [0.49, 4.19, 37.46], [1.42, 2.69, 34.45], [0.48, 4.2, 32.88], [1.42, 2.68, 31.31], [3.29, 2.67, 53.09], [4.24, 1.16, 51.52], [3.29, 2.67, 49.95], [4.23, 1.16, 46.89], [3.28, 2.68, 45.32], [4.23, 1.17, 43.75], [3.29, 2.68, 40.6], [4.24, 1.17, 39.03], [3.29, 2.68, 37.46], [4.22, 1.17, 34.45], [3.27, 2.68, 32.88], [4.22, 1.17, 31.31], [0.49, 7.22, 53.09], [1.44, 5.7, 51.52], [0.49, 7.22, 49.95], [1.43, 5.71, 46.89], [0.48, 7.22, 45.32], [1.43, 5.71, 43.75], [0.49, 7.22, 40.6], [1.44, 5.71, 39.03], [0.49, 7.22, 37.46], [1.42, 5.71, 34.45], [0.47, 7.23, 32.88], [1.43, 5.71, 31.31], [3.29, 5.7, 53.09], [4.24, 4.19, 51.52], [3.29, 5.7, 49.95], [4.23, 4.19, 46.89], [3.28, 5.71, 45.32], [4.23, 4.2, 43.75], [3.29, 5.71, 40.6], [4.24, 4.2, 39.03], [3.29, 5.71, 37.46], [4.22, 4.2, 34.45], [3.27, 5.71, 32.88], [4.24, 4.2, 31.33], [0.49, 10.25, 53.09], [1.44, 8.73, 51.52], [0.49, 10.25, 49.95], [1.43, 8.74, 46.89], [0.48, 10.25, 45.32], [1.43, 8.74, 43.75], [0.49, 10.25, 40.6], [1.44, 8.74, 39.03], [0.49, 10.25, 37.46], [1.41, 8.75, 34.45], [0.46, 10.25, 32.88], [1.42, 8.75, 31.31], [3.29, 8.73, 53.09], [4.24, 7.22, 51.52], [3.29, 8.73, 49.95], [4.23, 7.22, 46.89], [3.28, 8.74, 45.32], [4.23, 7.22, 43.75], [3.29, 8.74, 40.6], [4.24, 7.22, 39.03], [3.29, 8.74, 37.46], [4.22, 7.23, 34.45], [3.26, 8.75, 32.88], [4.21, 7.23, 31.33], [0.49, 13.28, 53.09], [1.44, 11.76, 51.52], [0.49, 13.28, 49.95], [1.43, 11.77, 46.89], [0.48, 13.28, 45.32], [1.43, 11.77, 43.75], [0.49, 13.28, 40.6], [1.44, 11.77, 39.03], [0.49, 13.28, 37.46], [1.42, 11.77, 34.45], [0.47, 13.29, 32.88], [1.41, 11.77, 31.33], [3.29, 11.76, 53.09], [4.24, 10.25, 51.52], [3.29, 11.76, 49.95], [4.23, 10.25, 46.89], [3.28, 11.77, 45.32], [4.23, 10.25, 43.75], [3.29, 11.77, 40.6], [4.24, 10.25, 39.03], [3.29, 11.77, 37.46], [4.21, 10.26, 34.45], [3.27, 11.77, 32.88], [4.22, 10.25, 31.31], [3.29, 14.79, 53.09], [4.24, 13.28, 51.52], [3.29, 14.79, 49.95], [4.23, 13.28, 46.89], [3.28, 14.8, 45.32], [4.23, 13.28, 43.75], [3.29, 14.8, 40.6], [4.24, 13.28, 39.03], [3.29, 14.8, 37.46], [4.22, 13.29, 34.45], [3.28, 14.8, 32.88], [4.22, 13.29, 31.31]], "relaxed_positions_A": [[2.8, 0.37, 7.4], [0.0, 3.43, 7.39], [2.8, 3.13, 8.11], [5.6, 0.67, 8.11], [1.4, 5.69, 8.2], [4.2, 5.69, 8.19], [2.8, 4.82, 8.67], [0.0, 6.56, 8.67], [2.8, 2.72, 9.84], [0.0, 1.09, 9.83], [4.2, 1.9, 10.4], [1.4, 1.9, 10.4], [2.8, 4.39, 10.41], [0.0, 6.99, 10.4], [2.8, 7.06, 11.13], [0.0, 4.32, 11.13], [0.0, 0.49, 13.08], [2.8, 3.3, 13.08], [0.0, 3.18, 13.79], [2.8, 0.61, 13.79], [4.2, 5.68, 13.84], [1.4, 5.68, 13.84], [0.0, 4.85, 14.39], [2.8, 6.51, 14.39], [5.6, 2.72, 15.51], [2.8, 1.06, 15.51], [1.4, 1.89, 16.05], [4.2, 1.89, 16.05], [0.0, 4.4, 16.1], [2.8, 6.96, 16.1], [5.6, 7.08, 16.82], [2.8, 4.28, 16.82], [2.8, 0.49, 18.76], [0.0, 3.3, 18.76], [2.8, 3.18, 19.48], [0.0, 0.61, 19.48], [1.4, 5.68, 19.53], [4.2, 5.68, 19.53], [2.8, 4.85, 20.07], [0.0, 6.51, 20.07], [2.8, 2.72, 21.19], [5.6, 1.06, 21.19], [4.2, 1.89, 21.74], [1.4, 1.89, 21.74], [2.8, 4.4, 21.79], [0.0, 6.96, 21.79], [2.8, 7.08, 22.5], [5.6, 4.28, 22.5], [0.0, 0.52, 24.47], [2.8, 3.26, 24.47], [5.6, 3.21, 25.15], [2.8, 0.57, 25.15], [4.2, 5.67, 25.15], [1.4, 5.68, 25.17], [0.0, 4.88, 25.74], [2.81, 6.48, 25.74], [5.59, 2.77, 26.89], [2.79, 1.01, 26.89], [1.39, 1.88, 27.31], [4.19, 1.9, 27.31], [-0.0, 4.44, 27.45], [2.82, 6.91, 27.45], [0.04, 7.2, 28.25], [2.79, 4.15, 28.24], [2.8, 7.94, 7.4], [0.0, 11.01, 7.39], [2.8, 10.71, 8.11], [5.6, 8.24, 8.11], [1.4, 13.26, 8.2], [4.2, 13.26, 8.19], [2.8, 12.39, 8.67], [0.0, 14.13, 8.67], [2.8, 10.29, 9.84], [0.0, 8.66, 9.83], [4.2, 9.47, 10.4], [1.4, 9.48, 10.4], [2.8, 11.97, 10.41], [0.0, 14.56, 10.4], [2.8, 14.63, 11.13], [0.0, 11.89, 11.13], [0.0, 8.07, 13.08], [2.8, 10.87, 13.08], [0.0, 10.75, 13.79], [2.8, 8.19, 13.79], [4.2, 13.25, 13.84], [1.4, 13.25, 13.84], [0.0, 12.42, 14.39], [2.8, 14.09, 14.39], [5.6, 10.3, 15.51], [2.8, 8.64, 15.51], [1.4, 9.47, 16.05], [4.2, 9.47, 16.05], [0.0, 11.97, 16.1], [2.8, 14.54, 16.1], [5.6, 14.66, 16.82], [2.8, 11.85, 16.82], [2.8, 8.07, 18.76], [0.0, 10.87, 18.76], [2.8, 10.75, 19.48], [0.0, 8.19, 19.48], [1.4, 13.25, 19.53], [4.2, 13.25, 19.53], [2.8, 12.42, 20.07], [0.0, 14.09, 20.07], [2.8, 10.3, 21.19], [5.6, 8.64, 21.19], [4.2, 9.47, 21.74], [1.4, 9.47, 21.74], [2.8, 11.97, 21.79], [0.0, 14.54, 21.79], [2.8, 14.66, 22.5], [5.6, 11.85, 22.5], [0.01, 8.1, 24.47], [2.81, 10.83, 24.47], [0.01, 10.78, 25.15], [2.81, 8.15, 25.15], [4.2, 13.25, 25.17], [1.4, 13.25, 25.15], [0.01, 12.45, 25.74], [2.8, 14.05, 25.74], [0.03, 10.34, 26.89], [2.83, 8.58, 26.89], [1.43, 9.47, 27.32], [4.23, 9.45, 27.32], [0.02, 12.02, 27.45], [2.8, 14.48, 27.45], [5.59, 14.77, 28.24], [2.84, 11.72, 28.25], [0.43, 1.16, 53.14], [1.38, 14.8, 51.57], [0.43, 1.16, 50.0], [1.38, 14.8, 46.94], [0.43, 1.17, 45.37], [1.38, 14.8, 43.81], [0.43, 1.17, 40.65], [1.38, 14.8, 39.08], [0.43, 1.17, 37.51], [1.42, 14.8, 34.42], [0.46, 1.17, 32.84], [1.42, 14.8, 31.28], [0.43, 4.19, 53.14], [1.38, 2.68, 51.57], [0.43, 4.19, 50.0], [1.38, 2.68, 46.94], [0.43, 4.2, 45.37], [1.38, 2.68, 43.81], [0.43, 4.2, 40.65], [1.38, 2.68, 39.08], [0.43, 4.2, 37.51], [1.42, 2.68, 34.42], [0.47, 4.2, 32.85], [1.42, 2.68, 31.27], [3.23, 2.68, 53.14], [4.18, 1.16, 51.57], [3.23, 2.68, 50.0], [4.18, 1.17, 46.94], [3.23, 2.68, 45.37], [4.18, 1.17, 43.81], [3.23, 2.68, 40.65], [4.18, 1.17, 39.08], [3.23, 2.68, 37.51], [4.22, 1.17, 34.42], [3.26, 2.68, 32.84], [4.22, 1.17, 31.27], [0.43, 7.22, 53.14], [1.38, 5.71, 51.57], [0.43, 7.22, 50.0], [1.38, 5.71, 46.94], [0.43, 7.23, 45.37], [1.38, 5.71, 43.81], [0.43, 7.23, 40.65], [1.38, 5.71, 39.08], [0.43, 7.23, 37.51], [1.41, 5.72, 34.42], [0.47, 7.23, 32.84], [1.42, 5.71, 31.26], [3.23, 5.71, 53.14], [4.18, 4.19, 51.57], [3.23, 5.71, 50.0], [4.18, 4.2, 46.94], [3.23, 5.71, 45.37], [4.18, 4.2, 43.81], [3.23, 5.71, 40.65], [4.18, 4.2, 39.08], [3.23, 5.71, 37.51], [4.22, 4.2, 34.42], [3.26, 5.71, 32.85], [4.22, 4.2, 31.28], [0.43, 10.25, 53.14], [1.38, 8.74, 51.57], [0.43, 10.25, 50.0], [1.38, 8.74, 46.94], [0.43, 10.26, 45.37], [1.38, 8.74, 43.81], [0.43, 10.26, 40.65], [1.38, 8.74, 39.08], [0.43, 10.26, 37.51], [1.41, 8.75, 34.41], [0.45, 10.25, 32.84], [1.41, 8.75, 31.26], [3.23, 8.74, 53.14], [4.18, 7.22, 51.57], [3.23, 8.74, 50.0], [4.18, 7.23, 46.94], [3.23, 8.74, 45.37], [4.18, 7.23, 43.81], [3.23, 8.74, 40.65], [4.18, 7.23, 39.08], [3.23, 8.74, 37.51], [4.21, 7.23, 34.41], [3.25, 8.75, 32.84], [4.2, 7.23, 31.28], [0.43, 13.28, 53.14], [1.38, 11.77, 51.57], [0.43, 13.28, 50.0], [1.38, 11.77, 46.94], [0.43, 13.29, 45.37], [1.38, 11.77, 43.81], [0.43, 13.29, 40.65], [1.38, 11.77, 39.08], [0.43, 13.29, 37.51], [1.41, 11.77, 34.41], [0.46, 13.29, 32.85], [1.4, 11.77, 31.28], [3.23, 11.77, 53.14], [4.18, 10.25, 51.57], [3.23, 11.77, 50.0], [4.18, 10.26, 46.94], [3.23, 11.77, 45.37], [4.18, 10.26, 43.81], [3.23, 11.77, 40.65], [4.18, 10.26, 39.08], [3.23, 11.77, 37.51], [4.21, 10.26, 34.41], [3.26, 11.77, 32.84], [4.21, 10.25, 31.26], [3.23, 14.8, 53.14], [4.18, 13.28, 51.57], [3.23, 14.8, 50.0], [4.18, 13.29, 46.94], [3.23, 14.8, 45.37], [4.18, 13.29, 43.81], [3.23, 14.8, 40.65], [4.18, 13.29, 39.08], [3.23, 14.8, 37.51], [4.21, 13.29, 34.42], [3.27, 14.8, 32.84], [4.21, 13.29, 31.26]], "largest_force_eV_per_A": 0.013}, "notes_on_the_results": {"warnings": ["Alone, the slab of BaSiN₂ has states deep in its gap, as a face that isn't fully reconstructed does. Its bare levels, the dipole and the work may therefore be far from a real surface's, and so may the line-up where the crystals hardly bond.", "The joined cell has next to no gap in r²SCAN, so the offsets depend on how the states there are filled."]}, "run_times": ["structure search with the learned potential PET-MAD and D3 (248 atoms): 477 s on 16 vCPUs (AMD EPYC).", "r²SCAN+rVV10 potentials and edges of a bulk crystal in our DFT code, 2 runs (6 to 16 atoms): 5 s each on 16 vCPUs (AMD EPYC, Intel Xeon).", "HSE06 band edges of a bulk crystal in our DFT code, 2 runs (6 to 16 atoms): 6 to 11 s each on 16 vCPUs (AMD EPYC, Intel Xeon).", "r²SCAN+rVV10 relaxation of a slab in our DFT code, 3 runs (120 to 248 atoms): 89 to 2,355 s each on 16 vCPUs (AMD EPYC).", "r²SCAN+rVV10 single point of a slab in our DFT code, 3 runs (120 to 248 atoms): 87 to 662 s each on 16 vCPUs (AMD EPYC, Intel Xeon)."]}